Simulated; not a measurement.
{"formula": "Ti3Co4In", "space_group": "R-3m", "property": "magnetocrystalline anisotropy and orbital moments", "method": {"name": "r²SCAN with spin–orbit coupling, in the projected form, by second variation, summed by tetrahedra", "program": "dft", "known_error": "On 20 ferromagnetic metals in our tests, given their measured structures and orders, it had the measured easy direction for 16 and the anisotropy constant within a factor of two for 10, but another order can reverse its sign. r²SCAN has no unique form for spins that can tilt. On 60 random magnets with small cells, in the DFT code but with smearing, older PAW data and coarser k-meshes, the spin–orbit part in its multicollinear form, which we trust less, differed from the projected form's by a median of 21%, and had the other sign for 6. In the projected form, second variation came within 10% of self-consistent runs for 56 of the 58 of those that had both."}, "notes": ["The anisotropy is for 0 K, and includes the dipolar energy. We haven't tested the orbital moments against measurements.", "An element's sites are numbered as they come in the structure.", "The remaining notes are on the crystal's structure and ground state.", "r²SCAN can give a metal moments that are too large, or that the real one lacks, and can choose the wrong order."], "values": {"anisotropy_constant_MJ_per_m3": -0.1, "anisotropy_energy_meV_per_magnetic_atom": -0.018, "easy_plane_at_right_angles_to": "c", "direction_is_clear_of_the_k_point_error": true, "field_that_turns_it_out_of_the_plane_T": 0.82, "spin_magnetisation_T": 0.32, "orbital_moments_μB": {"spins along c": {"Ti1": -0.016, "Ti2": -0.013, "Co1": 0.033, "Co2": 0.042, "In": 0.003}, "spins along a": {"Ti1": -0.01, "Ti2": -0.013, "Co1": 0.039, "Co2": 0.039, "In": 0.002}}}, "structure": {"cell": {"a": 4.244, "c": 20.952}, "sites": [["Ti", "3a", 0, 0, 0], ["Ti", "6c", 0, 0, 0.2486], ["Co", "6c", 0, 0, 0.1185], ["Co", "6c", 0, 0, 0.3702], ["In", "3b", 0, 0, 0.5]], "relaxed_in": "r²SCAN", "starting_structure": "a guess, made by putting other elements into another crystal's structure, and relaxing or resizing it with learned potentials"}, "ground_state": {"method": "r²SCAN", "program": "dft", "energy_above_hull_meV_per_atom": 0, "magnetic_order": "ferromagnetic"}, "notes_on_the_results": {"notes": ["Spin–orbit coupling is added to the collinear state by second variation. In r²SCAN the spin moments within atomic spheres are Ti1 −0.38, Ti2 −0.34, Co1 1.18, Co2 1.33 μB. The magnetic atoms are taken to be those of Co1 and Co2.", "The spins lie in the plane at right angles to c. Along c they cost 0.0178 meV per magnetic atom more, so K = −0.105 MJ/m³, to within about 0.004 from the k-points and how they are summed.", "In meV per magnetic atom, the energy along a less that along c is made of −0.0166 from spin–orbit coupling in second variation with smearing, −0.0014 from removing the smearing and +0.0002 from the dipolar fields between the atoms (without a sample's shape). Half the change in each element's spin–orbit energy is Ti +0.0007, Co −0.0133, In −0.0036. That splits what two elements cause together equally between them, and would add up to the first part if second order were exact.", "Orbital moments are means over a site's atoms, projected on orthogonalised (Löwdin) atomic orbitals, in second variation, and positive where parallel to the atom's spin.", "As a magnet it has no easy axis, and so no magnetic hardness.", "The dipolar part is summed over the spin density of the run without spin–orbit coupling. It leaves out each atom's field on itself, taking an atom to be all the points that lie nearest to it. With touching spheres as the atoms, it would be +0.0003 meV per magnetic atom, in place of +0.0002.", "In its projected form, r²SCAN sees the spin density only along the direction that is being tested, so a tilt of the spins away from that direction has no exchange field.", "The finest k-mesh has 3,136 points. The directions' energies are summed on it by tetrahedra, which have no smearing but converge more slowly with the k-mesh. The density, the spin and orbital moments and the elements' shares have a Gaussian smearing of 0.1 eV. The PAW data and the cutoff, of 561 eV, are the defaults of the DFT code."]}, "run_times": {"this_property": ["r²SCAN single point (8 atoms, 392 k-points, spin-polarised): 20 s on 4 vCPUs (Intel Xeon).", "NumPy and SciPy, dipolar sum over the spin density: 4 s on 4 vCPUs (Intel Xeon).", "r²SCAN single point with force-theorem magnetic anisotropy, continued from the converged state, 2 runs (8 atoms, 392 k-points, spin-polarised): 68 s and 3.6 min (3,136-point k-mesh for the non-self-consistent bands) on 4 vCPUs (Intel Xeon).", "Together these used 20 vCPU-minutes."]}}